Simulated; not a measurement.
{"material": "Pm-3m SrTiO₃(100) on P4/nmm BiOCl(001)", "family": "junctions of semiconductors and insulators", "design": {"substrate": "BiOCl", "film": "SrTiO3", "fit": 1}, "method": "One abrupt interface between two stoichiometric slabs in vacuum, at 0 K, with the film strained to the substrate. Indices are on the axes of each space group's standard setting. Each crystal was relaxed beforehand in r²SCAN+rVV10 in VASP. The learned potential PET-MAD ranked its faces and endings, and with D3 chose the arrangement, and but for magnetic metals and some other magnets set the film's thinning and inner displacements and each slab's far face, which DFT holds as they are. r²SCAN+rVV10 in our DFT code (PAW, 480 eV, dipole correction) relaxed up to 6 Å on each side of the interface, and the same atoms of each slab alone, for up to three pairs of endings. The values are those of the pair with the highest work of separation less the cost of its two cuts, which is the potential's less what the bare slabs gain in DFT. Band edges are those of the unstrained bulk crystals in HSE06, plus any spin–orbit shift, lined up by the atoms' potentials in each slab's middle, and followed to the interface along any field there. The spin–orbit shifts of BiOCl are HSE06's own, on that build. They're how far the whole zone's edges move, against the mean potential, when the coupling is turned on. The spin–orbit shifts of SrTiO₃ are from r²SCAN in VASP.", "check_against_measurements": {"summary": "The valence offsets were compared with published measurements on 103 pairs, whatever face was measured, and the conduction offsets on 40, many of them derived from measured gaps. They were 0.91 and 0.93 eV off (root mean square). Half of the valence offsets were within 0.38 eV, but 19 missed by over 1 eV, and the worst by 3.9 eV. Sorted afterwards, those with a face that is said to be made neutral by a partly filled plane, or with a warning of a field, did no better than predicting no change, and those with a gap of over 6 eV were about 1.2 eV off. The work and the dipole are unchecked. About a fifth of the library was added after this comparison: most of its magnets, ordered alloys and semimetals, every crystal of over 24 atoms, and those with Pr, Nd or a noble gas.", "properties": {"valence offset": {"bar": "missed, with a mean error in a change of 0.92 eV, against a bar of 0.35 and 1.76 for predicting no change", "least_change_taken_as_resolved": "0.95 eV"}, "conduction offset": {"bar": "missed, with a mean error in a change of 0.70 eV, against a bar of 0.35 and 1.42 for predicting no change", "least_change_taken_as_resolved": "0.95 eV"}}}, "warnings": ["Nothing tests how far the two crystals would react in time, or whether this interface could be grown. Other faces, endings or oxygen contents can give very different values."], "caution": "Some of these results are doubtful; see the notes after them.", "substrate": {"formula": "BiOCl", "space_group": "P4/nmm", "lattice_lengths_A": [3.893, 3.893, 7.352], "face": "(001)", "cells_in_the_ending": 1, "outer_planes_before_relaxing": "Cl, Bi at 1.3 Å, O₂ at 2.6 Å", "on_the_relaxed_bare_face": "each element's outermost atom lies at a depth of 0.0 Å for Cl, 1.4 Å for Bi and 2.6 Å for O", "hse06_gap_eV": 3.24, "r2scan_rvv10_gap_without_spin_orbit_coupling_eV": 3.0, "spin_orbit_coupling_included": true, "bare_ionisation_energy_eV": 8.23, "bare_electron_affinity_eV": 4.99}, "film": {"formula": "SrTiO3", "space_group": "Pm-3m", "lattice_lengths_A": [3.902, 3.902, 3.902], "face": "(100)", "cells_in_the_ending": 1, "outer_planes_before_relaxing": "TiO₂, SrO at 2.0 Å", "on_the_relaxed_bare_face": "each element's outermost atom lies at a depth of 0.0 Å for O, 0.1 Å for Ti and 1.8 Å for Sr", "note": "The lattice lengths are the unstrained crystal's, and the bare levels the strained film's.", "hse06_gap_eV": 3.34, "r2scan_rvv10_gap_without_spin_orbit_coupling_eV": 2.27, "spin_orbit_coupling_included": true, "bare_ionisation_energy_eV": 7.15, "bare_electron_affinity_eV": 3.81}, "fit": "1 cell of SrTiO₃(100) on 1 of BiOCl(001), with [001] along [100], in 15.2 Å² and 43 atoms; the film is strained by −0.2% and −0.2% in the plane and +0.4% along its normal", "values": {"valence_offset_eV": 1.85, "conduction_offset_eV": 1.94, "work_of_separation_J_per_m2": 0.56, "shortest_distance_across_A": 2.69, "interface_dipole_eV": 0.76, "alignment": "staggered (type II), with the lower conduction edge in BiOCl and the higher valence edge in SrTiO₃"}, "standard_errors": {}, "definitions": {"valence_offset_eV": "The film's valence edge less the substrate's.", "conduction_offset_eV": "The film's conduction edge less the substrate's.", "work_of_separation_J_per_m2": "The energy to part the interface into two relaxed slabs, with the film still strained.", "shortest_distance_across_A": "The shortest distance between an atom of the substrate and one of the film.", "interface_dipole_eV": "How far joining raises the film's levels against the substrate's, from where a common vacuum level puts them."}, "search": ["the learned potential PET-MAD, with D3's dispersion, relaxed 32 placings of 2 pairs of endings, and has a work of separation of 0.70 J/m² for this one", "BiOCl ends, before relaxing and in one cell of its face, in Cl, Bi at 1.3 Å, O₂ at 2.6 Å", "SrTiO₃ ends, before relaxing and in one cell of its face, in TiO₂, SrO at 2.0 Å"], "other_endings": ["in the same DFT with SrTiO₃ ending in SrO, TiO₂ at 2.0 Å, which ranks 0.07 J/m² behind: valence offset +3.06 eV, conduction offset +3.15 eV, dipole −0.58 eV and work of separation 0.49 J/m², with a bare ionisation energy of 4.59 eV for SrTiO₃ and Sr–Cl nearest across (its joined cell's furthest atom, of Sr, moved 0.23 Å; less sure, for a field in a slab)"], "bonding": "shortest distance across 2.69 Å (Ti–Cl, the film's atom first); contacts within 1.17 times their covalent radii and 0.7 Å of both atoms' shortest: Ti–Cl 6.6 per nm² at 2.69 Å", "structure": {"cell_A": [[3.893, 0.0, 0.0], [0.0, 3.893, 0.0], [0.0, 0.0, 53.76]], "symbols": "Cl Bi O O Bi Cl Cl Bi O O Bi Cl Cl Bi O O Bi Cl Sr O Ti O O Sr O Ti O O Sr O Ti O O Sr O Ti O O Sr O Ti O O", "substrate_atoms": 18, "positions_from_the_learned_potential_A": [[1.95, 0.0, 6.89], [3.89, 1.95, 8.26], [3.89, 0.0, 9.52], [1.94, 1.95, 9.52], [1.94, 0.0, 10.77], [0.0, 1.95, 12.11], [1.95, 0.0, 14.28], [0.0, 1.95, 15.61], [0.0, 0.0, 16.87], [1.95, 1.95, 16.87], [1.95, 0.0, 18.13], [0.0, 1.95, 19.46], [1.95, 0.0, 21.63], [3.89, 1.95, 22.91], [0.0, 0.0, 24.19], [1.95, 1.95, 24.18], [1.95, 3.89, 25.41], [0.0, 1.95, 26.73], [1.89, 0.06, 46.67], [3.84, 2.01, 46.87], [3.84, 2.01, 44.97], [3.84, 0.06, 44.92], [1.89, 2.01, 44.92], [1.89, 0.06, 42.91], [3.84, 2.01, 42.96], [3.84, 2.01, 41.02], [3.84, 0.06, 41.02], [1.89, 2.01, 41.02], [1.89, 0.06, 39.06], [3.84, 2.01, 39.06], [3.84, 2.01, 37.1], [3.84, 0.06, 37.1], [1.89, 2.01, 37.1], [1.89, 0.06, 35.15], [3.84, 2.01, 35.15], [3.83, 2.04, 33.19], [3.84, 0.05, 33.21], [1.9, 1.99, 33.21], [1.87, 0.1, 31.15], [3.85, 1.99, 31.26], [3.77, 2.08, 29.38], [3.87, 0.03, 29.35], [1.93, 1.99, 29.34]], "relaxed_positions_A": [[1.95, 0.0, 6.89], [3.89, 1.95, 8.26], [3.89, 0.0, 9.52], [1.94, 1.95, 9.52], [1.94, 0.0, 10.77], [0.0, 1.95, 12.11], [1.95, 0.0, 14.28], [0.0, 1.95, 15.61], [0.0, 0.0, 16.87], [1.95, 1.95, 16.87], [1.95, 0.0, 18.13], [0.0, 1.95, 19.46], [1.95, 0.0, 21.63], [3.89, 1.95, 22.97], [-0.0, 0.0, 24.22], [1.95, 1.95, 24.22], [1.94, 3.89, 25.48], [-0.0, 1.95, 26.73], [1.89, 0.06, 46.7], [3.84, 2.01, 46.9], [3.83, 2.01, 45.0], [3.84, 0.06, 44.96], [1.89, 2.01, 44.95], [1.89, 0.07, 42.95], [3.84, 2.01, 42.99], [3.84, 2.01, 41.05], [3.84, 0.06, 41.05], [1.89, 2.01, 41.05], [1.89, 0.06, 39.09], [3.84, 2.01, 39.09], [3.84, 2.01, 37.13], [3.84, 0.06, 37.13], [1.89, 2.01, 37.13], [1.89, 0.06, 35.18], [3.84, 2.01, 35.18], [3.82, 2.03, 33.24], [3.84, 0.06, 33.23], [1.9, 2.0, 33.23], [1.87, 0.09, 31.18], [3.85, 2.0, 31.28], [3.79, 2.07, 29.42], [3.86, 0.03, 29.35], [1.92, 1.98, 29.35]], "largest_force_eV_per_A": 0.042}, "notes_on_the_results": {"warnings": ["The comparison with measurements had no search of the whole zone, and took every spin–orbit shift from r²SCAN, so it doesn't test how the edges of BiOCl are found here."]}, "run_times": ["structure search with the learned potential PET-MAD and D3 (43 atoms): 142 s on 16 vCPUs (AMD EPYC).", "r²SCAN+rVV10 potentials and edges of a bulk crystal in our DFT code, 2 runs (5 to 6 atoms): 4 s each on 16 vCPUs (AMD EPYC).", "HSE06 band edges of a bulk crystal in our DFT code, 2 runs (5 to 6 atoms): 5 to 6 s each on 16 vCPUs (AMD EPYC, Intel Xeon).", "r²SCAN+rVV10 relaxation of a slab in our DFT code, 5 runs (18 to 43 atoms): 12 to 93 s each on 16 vCPUs (AMD EPYC, Intel Xeon).", "r²SCAN+rVV10 single point of a slab in our DFT code, 5 runs (18 to 43 atoms): 9 to 379 s each on 16 vCPUs (AMD EPYC, Intel Xeon).", "HSE06 band edges of BiOCl, at listed points and over the zone, in our DFT code (6 atoms): 12 s on 16 vCPUs (AMD EPYC).", "HSE06 band edges of BiOCl over the zone, without and with spin–orbit coupling, each started from r²SCAN, in our DFT code (6 atoms): 32 s on 16 vCPUs (Intel Xeon).", "HSE06 band edges of SrTiO₃, at listed points and over the zone, in our DFT code (5 atoms): 12 s on 16 vCPUs (Intel Xeon)."]}